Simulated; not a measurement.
{"formula": "Y6IrCl10", "space_group": "P-1", "property": "plasma frequency and Fermi velocity", "method": {"name": "r²SCAN+rVV10", "program": "The DFT code and BoltzTraP2 26.3.1", "known_error": "In our tests on 28 metals, its plasma frequencies missed the measured ones by 13% in the median and were mostly too high, most of all in the magnets Fe and FeSn, at 1.7 and 2.6 times the measured."}, "notes": ["BoltzTraP2 interpolated the bands from 662 irreducible k-points. The sums over the Fermi surface are at 300 K, without spin–orbit coupling. The plasma frequency is Drude's, unscreened. All electrons are taken to have one mean free path λ, which isn't calculated. Correlations that make electrons heavier are left out.", "These are the figures of the magnetic order that is given, and can change much with that order.", "The remaining notes are on the crystal's structure and ground state.", "Without a U, r²SCAN+rVV10 can turn an insulating oxide or halide with moments into a metal.", "r²SCAN+rVV10 can give a metal moments that are too large, or that the real one lacks, and can choose the wrong order."], "caution": "Some of these results are doubtful; see the notes after them.", "values": {"plasma_frequency_eV": 0.22, "rms_fermi_velocity_1e5_m_per_s": 0.97, "resistivity_times_mean_free_path_1e-16_ohm_m2": null, "lowest_plasma_frequency_eV": 0.14, "highest_plasma_frequency_eV": 0.3, "resistivity_times_mean_free_path_along_best_axis_1e-16_ohm_m2": 747, "resistivity_times_mean_free_path_along_worst_axis_1e-16_ohm_m2": null, "spin_polarisation_of_current_percent": -93}, "structure": {"cell": {"a": 7.027, "b": 8.723, "c": 8.774, "alpha": 110.49, "beta": 97.06, "gamma": 107.26}, "sites": [["Y", "2i", 0.021, 0.6863, 0.8959], ["Y", "2i", 0.1384, 0.0526, 0.7455], ["Y", "2i", 0.3852, 0.1545, 0.1994], ["Ir", "1a", 0, 0, 0], ["Cl", "2i", 0.0959, 0.374, 0.8326], ["Cl", "2i", 0.1936, 0.733, 0.638], ["Cl", "2i", 0.2562, 0.0839, 0.4605], ["Cl", "2i", 0.3716, 0.4743, 0.2874], ["Cl", "2i", 0.4445, 0.8232, 0.0787]], "relaxed_in": "r²SCAN+rVV10", "starting_structure": "a guess, made by putting other elements into another crystal's structure, and relaxing or resizing it with learned potentials"}, "ground_state": {"method": "r²SCAN+rVV10", "program": "dft", "energy_above_hull_meV_per_atom": 0, "magnetic_order": "ferromagnetic"}, "notes_on_the_results": {"notes": ["The plasma frequency is 0.30 eV at 11° from [01−1], 0.20 at 17° from [011] and 0.14 at 12° from the normal to the bc plane, with a root mean square of 0.22.", "The resistivity times λ is 747 × 10⁻¹⁶ Ω m² at 11° from [01−1], 1500 at 16° from [011] and 2500 at 10° from the normal to the bc plane, with a harmonic mean of 1200. A product of over 999 isn't given as a value, since it is only rough, and the k-mesh's noise can make it far too low.", "The mean plasma frequency is 0.04 eV for the majority spin and 0.22 eV for the minority spin, which add in squares. In these sums the two spins have 0.00 and 0.05 states per eV and atom. With one relaxation time, the current's spin polarisation is 93%, in favour of the minority spin.", "A plasma frequency under 0.2 eV may be mostly the k-mesh's noise.", "The remaining notes are on the crystal's structure and ground state.", "The ground state's Fermi level lies about 0.2 eV below a gap of about 0.8 eV, with 1 hole between them for every 17 atoms.", "Spin–orbit coupling takes the ground state's density of states at the Fermi level from 0.09 to 0.12 per eV per atom."]}, "run_times": {"this_property": ["r²SCAN+rVV10 single point with band energies, 5 runs (17 atoms, 210 k-points, spin-polarised): from 59 s (bands at 320 k-points) to 1.8 min (bands at 246 k-points) on 16 vCPUs, summing to 7.0 min.", "BoltzTraP2, band interpolation and Boltzmann transport, 3 runs (17 atoms, 5 bands): from 2 s (91 irreducible k-points) to 4 s (662 irreducible k-points) on 4 vCPUs (AMD EPYC), summing to 9 s.", "Together these used 1.9 vCPU-hours."]}}